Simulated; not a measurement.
{"material": "Fm-3m TbAs(100) on R-3m KHoS₂(10-14)", "family": "metals on semiconductors and insulators", "design": {"substrate": "KHoS2", "film": "TbAs", "fit": 1}, "method": "One abrupt interface between two stoichiometric slabs in vacuum, at 0 K, with the film strained to the substrate. Indices are on the axes of each space group's standard setting. Each crystal was relaxed beforehand in r²SCAN+rVV10 in VASP. The learned potential PET-MAD ranked its faces and endings, and with D3 chose the arrangement, and but for magnetic metals and some other magnets set the film's thinning and inner displacements and each slab's far face, which DFT holds as they are. r²SCAN+rVV10 in our DFT code (PAW, 480 eV, dipole correction) relaxed up to 6 Å on each side of the interface, and the same atoms of each slab alone, for up to three pairs of endings. The values are those of the pair with the highest work of separation less the cost of its two cuts, which is the potential's less what the bare slabs gain in DFT. Band edges are those of the unstrained bulk crystals in HSE06, plus any spin–orbit shift from r²SCAN in VASP, lined up by the atoms' potentials in each slab's middle, and followed to the interface along any field there.", "check_against_measurements": {"summary": "The barriers were compared with published measurements on 249 pairs, whatever face was measured and with a pair's two barriers related by its measured gap, and were 0.45 eV off for electrons and 0.53 for holes (root mean square), with the largest misses on wide gaps. Their differences between two substrates under one metal beat predicting none, though for electrons only narrowly without the gaps of over 5 eV, but those between two metals on one substrate didn't: they were 0.44 eV off against 0.38, though 70% of those measured at 0.2 eV or more had the right sign. The works were compared with those of 62 pairs, mostly from liquid drops on ceramics or glass and then raised by 28% (the median by which the solid metals' calculated surface energies exceed their liquids' measured surface tensions), and were 0.76 J/m² too high on average, most of all on nitrides, SiC and diamond, and their differences were worse than predicting none (1.04 against 0.54 J/m²). The dipole is unchecked. Where two metals' barriers were calculated to differ by 0.65 eV or more, the measured difference was typically a third of that, so a ranking of metals is the calculation's, and may not hold in real contacts. The 25 electron barriers that were calculated at 0.6 eV or less, with 1.5 eV or more for holes, were 0.5 eV too low on average. About a fifth of the library was added after this comparison: most of its magnets, ordered alloys and semimetals, every crystal of over 24 atoms, and those with Pr, Nd or a noble gas. Eleven electron barriers with those metals, seven of them Cr's, were then 0.77 eV off, or 0.43 without Cr on BN, which was 2.2 eV too low. Three more were stopped unfinished.", "properties": {"electron barrier": {"bar": "missed, with an error in a change of substrate of 0.63 eV, against a bar of 0.40 and 1.31 for predicting no change", "least_change_taken_as_resolved": "0.65 eV"}, "hole barrier": {"bar": "missed, with an error in a change of substrate of 0.80 eV, against a bar of 0.40 and 1.71 for predicting no change", "least_change_taken_as_resolved": "0.8 eV"}}, "failed": {"a barrier's change between two metals on one substrate": "an error of 0.44 eV, against a bar of 0.40 and 0.38 for predicting no change", "work of separation": "an error in a change of 1.04 J/m², against a bar of 0.45 and 0.54 for predicting no change"}}, "known_limit": "Against measurements of liquid metals on crystals with a gap, this method's works of separation did worse than predicting no change. They are those of ideal, clean faces, and can be many times the measured ones, above all on diamond, SiC and nitrides. Where our DFT code holds a lanthanide's 4f shell in the core, it uses pslibrary's PAW files with an added f projector. That projector was set by agreement with VASP, so a repeat in VASP isn't wholly independent.", "warnings": ["The 4f electrons of Tb and Ho are held in the core, as for a trivalent atom, by pslibrary's PAW files with an added f projector that was set by agreement with VASP.", "Nothing tests how far the two crystals would react in time, or whether this interface could be grown. Other faces, endings or oxygen contents can give very different values."], "caution": "Some of these results are doubtful; see the notes after them.", "substrate": {"formula": "KHoS2", "space_group": "R-3m", "lattice_lengths_A": [4.0, 4.0, 21.816], "face": "(10-14)", "cells_in_the_ending": 1, "outer_planes_before_relaxing": "KHoS, S at 0.4 Å, KHoS at 3.0 Å", "on_the_relaxed_bare_face": "each element's outermost atom lies at a depth of 0.0 Å for K, 0.0 Å for S and 0.4 Å for Ho", "hse06_gap_eV": 3.18, "r2scan_rvv10_gap_without_spin_orbit_coupling_eV": 2.65, "spin_orbit_coupling_included": true, "bare_ionisation_energy_eV": 5.36, "bare_electron_affinity_eV": 2.18}, "film": {"formula": "TbAs", "space_group": "Fm-3m", "lattice_lengths_A": [5.824, 5.824, 5.824], "face": "(100)", "cells_in_the_ending": 1, "outer_planes_before_relaxing": "TbAs, TbAs at 2.9 Å", "on_the_relaxed_bare_face": "each element's outermost atom lies at a depth of 0.0 Å for As and 0.1 Å for Tb", "note": "The lattice lengths are the unstrained crystal's, and the bare levels the strained film's.", "bare_work_function_eV": 3.91}, "fit": "2 cells of TbAs(100) on 1 of KHoS₂(10-14), with [011] along [1-210], in 34.5 Å² and 44 atoms; the film is strained by +4.6% and −2.9% in the plane and +0.1% along its normal", "values": {"electron_barrier_eV": 0.84, "hole_barrier_eV": 2.34, "work_of_separation_J_per_m2": 1.32, "shortest_distance_across_A": 2.78, "interface_dipole_eV": 0.89}, "standard_errors": {}, "definitions": {"electron_barrier_eV": "The substrate's conduction edge less the Fermi level.", "hole_barrier_eV": "The Fermi level less the substrate's valence edge.", "work_of_separation_J_per_m2": "The energy to part the interface into two relaxed slabs, with the film still strained.", "shortest_distance_across_A": "The shortest distance between an atom of the substrate and one of the film.", "interface_dipole_eV": "How far joining raises the film's levels against the substrate's, from where a common vacuum level puts them."}, "search": ["the learned potential PET-MAD, with D3's dispersion, relaxed 32 placings, and has a work of separation of 1.33 J/m² for this one", "KHoS₂ ends, before relaxing and in one cell of its face, in KHoS, S at 0.4 Å, KHoS at 3.0 Å", "TbAs ends, before relaxing and in one cell of its face, in TbAs, TbAs at 2.9 Å", "the potential has no spin, and was given Y in place of Ho and Y in place of Tb"], "other_endings": [], "bonding": "shortest distance across 2.78 Å (Tb–S, the film's atom first); contacts within 1.17 times their covalent radii and 0.7 Å of both atoms' shortest: Tb–S 5.8 per nm² at 2.78–2.98 Å, As–Ho 2.9 per nm² at 2.85 Å, As–K 2.9 per nm² at 3.09 Å", "structure": {"cell_A": [[4.0, 0.0, 0.0], [0.0, 8.615, 0.0], [0.0, 0.0, 43.2]], "symbols": "S K Ho S S K Ho S S K Ho S S K Ho S S K Ho S S K Ho S S K Ho S Tb As Tb As Tb As Tb As Tb As Tb As Tb As Tb As", "substrate_atoms": 28, "positions_from_the_learned_potential_A": [[2.0, 8.48, 6.89], [0.01, 6.0, 6.9], [0.0, 1.61, 7.28], [2.0, 3.52, 7.25], [0.0, 1.72, 9.93], [2.0, 7.89, 10.0], [2.0, 3.64, 10.0], [4.0, 5.49, 10.18], [2.0, 3.63, 12.78], [4.0, 1.19, 12.96], [4.0, 5.49, 12.96], [2.0, 7.36, 13.14], [4.0, 5.49, 15.7], [2.0, 3.04, 15.88], [2.0, 7.35, 15.88], [4.0, 0.6, 16.07], [2.0, 7.34, 18.62], [4.0, 4.9, 18.81], [4.0, 0.59, 18.81], [2.0, 2.46, 18.99], [4.0, 0.58, 21.56], [1.99, 6.75, 21.71], [2.0, 2.45, 21.75], [4.0, 4.31, 21.95], [2.0, 2.44, 24.63], [0.0, 0.0, 24.52], [0.0, 4.37, 24.73], [2.0, 6.22, 24.81], [0.0, 8.6, 36.16], [2.01, 2.14, 36.31], [2.01, 2.14, 33.39], [0.0, 8.6, 33.35], [0.01, 8.6, 30.48], [2.0, 6.44, 30.48], [2.0, 2.11, 27.56], [0.0, 0.0, 27.62], [0.0, 4.29, 36.16], [2.01, 6.44, 36.31], [2.01, 6.44, 33.39], [0.0, 4.29, 33.35], [0.01, 4.29, 30.47], [2.0, 2.15, 30.47], [2.0, 6.48, 27.57], [0.0, 4.28, 27.59]], "relaxed_positions_A": [[2.0, 8.48, 6.89], [0.01, 6.0, 6.9], [0.0, 1.61, 7.28], [2.0, 3.52, 7.25], [0.0, 1.72, 9.93], [2.0, 7.89, 10.0], [2.0, 3.64, 10.0], [4.0, 5.49, 10.18], [2.0, 3.63, 12.78], [4.0, 1.19, 12.96], [4.0, 5.49, 12.96], [2.0, 7.36, 13.14], [4.0, 5.49, 15.7], [2.0, 3.04, 15.88], [2.0, 7.35, 15.88], [4.0, 0.6, 16.07], [2.0, 7.34, 18.62], [4.0, 4.9, 18.81], [4.0, 0.59, 18.81], [2.0, 2.46, 18.99], [4.0, 0.59, 21.53], [2.0, 6.74, 21.71], [2.0, 2.46, 21.75], [4.0, 4.29, 21.93], [2.0, 2.44, 24.58], [0.0, -0.01, 24.49], [0.0, 4.36, 24.69], [2.0, 6.19, 24.77], [0.0, 8.6, 36.15], [2.0, 2.14, 36.29], [2.0, 2.14, 33.37], [0.0, 8.6, 33.34], [0.0, 8.6, 30.45], [2.0, 6.44, 30.46], [2.0, 2.12, 27.53], [0.0, 0.0, 27.58], [0.0, 4.3, 36.15], [2.0, 6.45, 36.29], [2.0, 6.45, 33.37], [0.0, 4.29, 33.34], [0.0, 4.29, 30.45], [2.0, 2.15, 30.45], [2.0, 6.48, 27.54], [0.0, 4.28, 27.54]], "largest_force_eV_per_A": 0.034}, "notes_on_the_results": {"warnings": ["TbAs has few states at its Fermi level, which its faces, strain or doping can therefore move, and it's calculated without spin–orbit coupling."]}, "run_times": ["structure search with the learned potential PET-MAD and D3 (44 atoms): 90 s on 16 vCPUs (AMD EPYC).", "r²SCAN+rVV10 potentials and edges of a bulk crystal in our DFT code (4 atoms): 6 s on 16 vCPUs (AMD EPYC).", "HSE06 band edges of a bulk crystal in our DFT code (4 atoms): 18 s on 16 vCPUs (AMD EPYC).", "r²SCAN+rVV10 relaxation of a slab in our DFT code, 3 runs (16 to 44 atoms): 17 to 73 s each on 16 vCPUs (AMD EPYC, Intel Xeon).", "r²SCAN+rVV10 single point of a slab in our DFT code, 3 runs (16 to 44 atoms): 133 to 625 s each on 16 vCPUs (Intel Xeon)."]}